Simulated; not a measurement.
{"formula": "Sr4TlSb3O", "space_group": "I4/mcm", "property": "orbital make-up of the electronic states", "method": {"name": "r²SCAN+rVV10, with Löwdin's projections of the states", "program": "our DFT code", "known_error": "In our tests on 61 crystals, our DFT code and VASP agreed within 0.05 eV on a centre and 1 point on a share nine times in ten, but another choice of orbitals often changes a share by 10 to 60% of itself, and typically moves a centre by 0.1 eV, or by 0.3 for an early metal's d and 0.7 for a metal's p."}, "notes": ["Our DFT code projects the states on free atoms' orbitals, made orthogonal by Löwdin's method, and our own script averages over energy, so counts and shares are approximate.", "A shell's centre is the mean energy of the middle 80% of its filled states, over all its element's atoms, and its marks are the means around their 10% and 90% points. Its count includes its share of the bonds, so a formally empty shell has one too.", "What a shell has below the lowest energy that is counted, as in the 2s bands of N, O and F, is left out, so its count can be short.", "Energies are from the Fermi level, and states are counted down to −12 eV, or −17 for Tl 6s and Sb 5s. A shell may have gaps between its marks, so its centre is a mean and needn't be a level. Weight in a distant band can pull a mark far out, and the centre too.", "Densities of states are of both spins, and are converged to about 5%, except beside narrow peaks and in dips. Those at the Fermi level are averaged over about 0.1 eV, so beside a steep edge they take in its tail.", "The rest of the states lies in shells that aren't named, such as most elements' outer s, or in no orbital, as between the atoms. Most metals' empty p shells aren't projected on, so their neighbours' counts and shares take in part of that weight.", "The empty d shell of Sr is projected on for the shares, and not for the counts.", "The d shell of Sr is wide enough to take in part of the neighbours' states, so its weight at the Fermi level can be too high.", "These states are calculated without spin–orbit coupling, which would split Sb 5p and Tl 6p."], "caution": "The crystal's structure or ground state is in some doubt; see the notes after the results.", "values": {"filled_shells": {"Tl 6s": {"electrons_per_atom": 1.8, "centre_eV": -6.15, "lower_mark_eV": -8.5, "upper_mark_eV": -1.8}, "Tl 6p": {"electrons_per_atom": 1.7, "centre_eV": -3.58, "lower_mark_eV": -9.5, "upper_mark_eV": -1.3}, "Sb 5s": {"electrons_per_atom": 1.7, "centre_eV": -9.56, "lower_mark_eV": -10.9, "upper_mark_eV": -7.2}, "Sb 5p": {"electrons_per_atom": 4.3, "centre_eV": -2.62, "lower_mark_eV": -4.6, "upper_mark_eV": -1.6}, "O 2p": {"electrons_per_atom": 5.4, "centre_eV": -4.06, "lower_mark_eV": -4.3, "upper_mark_eV": -3.3}}, "states_at_the_fermi_level_per_eV_per_atom": 0.16, "mean_states_per_eV_per_atom_in_ranges_from_the_fermi_level": {"−1.5 to 0 eV": 0.1, "−0.3 to 0 eV": 0.057, "0 to 0.3 eV": 0.41, "0 to 1.5 eV": 0.51}, "shares_at_the_fermi_level_percent": {"Sb 5p": 38, "Sr 4d": 28, "Tl 6p": 18, "Sb 5s": 4, "Tl 6s": 3, "O 2p": 1, "the rest": 7}, "states_at_the_fermi_level_per_eV_per_atom_of_its_element": {"Sr 4d": 0.099, "Tl 6s": 0.044, "Tl 6p": 0.26, "Sb 5s": 0.021, "Sb 5p": 0.18, "O 2p": 0.007}}, "structure": {"cell": {"a": 8.377, "c": 15.695}, "sites": [["Sr", "16l", 0.1564, 0.6564, 0.1539], ["Tl", "4c", 0, 0, 0], ["Sb", "4a", 0, 0, 0.25], ["Sb", "8h", 0.3764, 0.8764, 0], ["O", "4b", 0, 0.5, 0.25]], "relaxed_in": "r²SCAN+rVV10", "starting_structure": "a guess, made by putting other elements into another crystal's structure, and relaxing or resizing it with learned potentials"}, "ground_state": {"method": "r²SCAN+rVV10", "program": "our DFT code", "energy_above_hull_meV_per_atom": 4, "magnetic_order": "none"}, "notes_on_the_results": {"notes": ["Within 1.5 eV of the Fermi level the density of states, per eV and atom and averaged over about 0.1 eV, is highest (0.89) at +1.35 eV. Within 1.5 eV of the Fermi level it is lowest (0.042) at −0.20 eV.", "The remaining notes are on the crystal's structure and ground state.", "The ground state's bands, in r²SCAN+rVV10, touch or overlap only slightly, and that functional can close a real gap.", "Spin–orbit coupling takes the ground state's density of states at the Fermi level from 0.16 to 0.08 per eV per atom."]}, "run_times": {"this_property": ["Our DFT code, r²SCAN+rVV10 single point with density of states, 2 runs (18 atoms, 5×5×5 k-mesh, 9×9×9 k-mesh for the density of states): 64 s to 2.3 min each on 16 vCPUs (Intel Xeon).", "Of these, the runs added for the analysis of the shells (methods run: r²SCAN+rVV10) used 37 vCPU-minutes.", "Of these, the runs added for the analysis of the Fermi level (methods run: r²SCAN+rVV10) used 17 vCPU-minutes.", "A calculation may also rest on runs that weren't added for it."]}}